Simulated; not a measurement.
{"material": "P2₁/m PbTi₃O₇(001) on Fm-3m CaF₂(111)", "family": "junctions of semiconductors and insulators", "design": {"substrate": "CaF2", "film": "PbTi3O7", "fit": 1}, "method": "One abrupt interface between two stoichiometric slabs in vacuum, at 0 K, with the film strained to the substrate. Each crystal was relaxed beforehand in r²SCAN+rVV10 in VASP. The learned potential PET-MAD ranked its faces and endings, and with D3 chose the arrangement, and but for a ferromagnet set the film's thinning and inner displacements and each slab's far face, which DFT holds as they are. r²SCAN+rVV10 in our DFT code (PAW, 480 eV, dipole correction) relaxed up to 6 Å on each side of the interface, and the same atoms of each slab alone, for up to three pairs of endings. The values are those of the pair with the highest work of separation less what its two cuts cost in the potential. Band edges are those of the unstrained bulk crystals in HSE06, plus any spin–orbit shift from r²SCAN in VASP, lined up by the atoms' potentials in each slab's middle, and followed to the interface along any field there.", "check_against_measurements": {"summary": "The valence offsets were compared with published measurements on 103 pairs, whatever face was measured, and the conduction offsets on 40, many of them derived from measured gaps. They were 0.91 and 0.93 eV off (root mean square). Half of the valence offsets were within 0.38 eV, but 19 missed by over 1 eV, and the worst by 3.9 eV. Sorted afterwards, those with a face that is said to be made neutral by a partly filled plane, or with a warning of a field, did no better than predicting no change, and those with a gap of over 6 eV were about 1.2 eV off. The work and the dipole are unchecked. About a fifth of the library was added after this comparison: most of its magnets, ordered alloys and semimetals, every crystal of over 24 atoms, and those with Pr, Nd or a noble gas.", "properties": {"valence offset": {"bar": "missed, with a mean error in a change of 0.92 eV, against a bar of 0.35 and 1.76 for predicting no change", "least_change_taken_as_resolved": "0.95 eV"}, "conduction offset": {"bar": "missed, with a mean error in a change of 0.70 eV, against a bar of 0.35 and 1.42 for predicting no change", "least_change_taken_as_resolved": "0.95 eV"}}}, "known_limit": "Where a line on other endings gives only their values, their warnings weren't printed. Such an ending may have a field, charge in its bands, next to no gap or rearranged atoms, as about half of those in a test of junctions did. Our DFT code often warns that a k-mesh, which is shifted off Γ, lacks the crystal's symmetry. For 107 bulk crystals with that warning, the HSE06 gaps were within 0.1 eV of VASP's. Its effect on the slabs is untested.", "warnings": ["Nothing tests whether the two crystals would react, or whether this interface could be grown. Other faces, endings or oxygen contents can give very different values."], "substrate": {"formula": "CaF2", "space_group": "Fm-3m", "lattice_lengths_A": [5.427, 5.427, 5.427], "face": "(111)", "cells_in_the_ending": 1, "outer_planes_before_relaxing": "F, Ca at 0.8 Å, F at 1.6 Å", "hse06_gap_eV": 9.49, "spin_orbit_coupling_included": false, "bare_ionisation_energy_eV": 9.65, "bare_electron_affinity_eV": 0.16}, "film": {"formula": "PbTi3O7", "space_group": "P2_1/m", "lattice_lengths_A": [6.585, 3.808, 10.722], "face": "(001)", "cells_in_the_ending": 1, "outer_planes_before_relaxing": "O, TiO at 0.8 Å, O at 1.0 Å, Ti at 1.6 Å", "hse06_gap_eV": 3.29, "spin_orbit_coupling_included": true, "bare_ionisation_energy_eV": 7.13, "bare_electron_affinity_eV": 3.84}, "fit": "1 cell of PbTi₃O₇(001) on 2 of CaF₂(111), with [010] along [10-1], in 25.5 Å² and 80 atoms; the film is strained by +0.9% and +0.8% in the plane and −0.6% along its normal", "values": {"valence_offset_eV": 3.42, "conduction_offset_eV": -2.79, "work_of_separation_J_per_m2": 1.13, "shortest_distance_across_A": 2.02, "interface_dipole_eV": 0.89, "alignment": "straddling (type I), with the lower conduction edge in PbTi₃O₇ and the higher valence edge in PbTi₃O₇"}, "standard_errors": {}, "definitions": {"valence_offset_eV": "The film's valence edge less the substrate's.", "conduction_offset_eV": "The film's conduction edge less the substrate's.", "work_of_separation_J_per_m2": "The energy to part the interface into two relaxed slabs, with the film still strained.", "shortest_distance_across_A": "The shortest distance between an atom of the substrate and one of the film.", "interface_dipole_eV": "How far joining raises the film's levels against the substrate's, from where a common vacuum level puts them."}, "search": ["the learned potential PET-MAD, with D3's dispersion, relaxed 32 placings of 2 pairs of endings, and has a work of separation of 1.18 J/m² for this one", "CaF₂ ends, before relaxing and in one cell of its face, in F, Ca at 0.8 Å, F at 1.6 Å", "PbTi₃O₇ ends, before relaxing and in one cell of its face, in O, TiO at 0.8 Å, O at 1.0 Å, Ti at 1.6 Å"], "other_endings": ["in the same DFT with PbTi₃O₇ ending in PbO, TiO at 0.9 Å, O at 1.3 Å, O₂ at 2.5 Å, which ranks 0.60 J/m² behind: valence offset +3.10 eV, conduction offset −3.11 eV, dipole −0.41 eV and work of separation 0.53 J/m²"], "bonding": "shortest distance across 2.02 Å (Ti–F, the film's atom first); contacts within 1.17 times their covalent radii and 0.7 Å of both atoms' shortest: Ti–F 3.9 per nm² at 2.02 Å, O–Ca 3.9 per nm² at 2.33 Å", "structure": {"cell_A": [[3.837, 0.0, 0.0], [0.0, 6.647, 0.0], [0.0, 0.0, 53.76]], "symbols": "F Ca F F Ca F F Ca F F Ca F F Ca F F Ca F F Ca F F Ca F F Ca F F Ca F F Ca F F Ca F O Pb Ti O O O O Ti Pb O O Ti O O Ti O O Ti O O Ti O O Pb Ti O O O O Ti Pb O O Ti O O Ti O O Ti O O Ti O", "substrate_atoms": 36, "positions_from_the_learned_potential_A": [[0.0, 0.0, 7.43], [1.92, 1.11, 8.24], [0.0, 2.22, 9.03], [1.92, 1.11, 10.57], [3.83, 2.21, 11.35], [0.0, 6.64, 12.14], [0.0, 2.22, 13.71], [0.0, 0.0, 14.5], [1.92, 1.11, 15.28], [0.0, 0.0, 16.85], [1.92, 1.11, 17.63], [0.0, 2.22, 18.41], [1.92, 1.09, 19.99], [3.83, 2.21, 20.73], [3.83, 6.65, 21.61], [3.83, 2.28, 23.06], [3.83, 0.07, 23.96], [1.91, 1.17, 24.56], [1.92, 3.33, 7.43], [0.0, 4.43, 8.24], [1.92, 5.54, 9.03], [0.0, 4.43, 10.57], [1.92, 5.54, 11.35], [1.92, 3.32, 12.14], [1.92, 5.54, 13.71], [1.92, 3.32, 14.5], [0.0, 4.43, 15.28], [1.92, 3.32, 16.85], [0.0, 4.43, 17.63], [1.92, 5.54, 18.41], [3.83, 4.45, 20.0], [1.92, 5.54, 20.79], [1.92, 3.32, 21.52], [1.91, 5.47, 23.2], [1.92, 3.25, 23.83], [3.84, 4.29, 24.85], [3.82, 1.04, 46.33], [1.89, 6.25, 46.06], [3.82, 2.41, 45.11], [1.9, 2.2, 44.84], [3.82, 4.23, 45.15], [1.9, 6.34, 43.74], [3.82, 1.66, 43.31], [1.9, 1.43, 43.04], [3.82, 4.99, 42.93], [1.9, 3.34, 42.34], [1.9, 1.11, 41.15], [1.9, 3.11, 40.54], [1.9, 5.05, 40.3], [3.82, 3.03, 40.15], [1.9, 0.01, 39.59], [3.82, 0.27, 39.14], [1.9, 2.16, 38.67], [3.82, 2.41, 38.22], [1.9, 6.05, 37.67], [3.82, 4.03, 37.51], [3.82, 5.97, 37.27], [3.82, 1.3, 36.66], [3.82, 5.71, 35.48], [1.9, 3.99, 35.23], [3.82, 0.95, 34.7], [1.9, 0.72, 34.42], [3.82, 2.73, 34.22], [1.9, 4.81, 33.04], [3.82, 0.17, 32.85], [1.9, 6.59, 32.57], [3.82, 3.55, 32.04], [1.9, 1.83, 31.79], [1.9, 6.23, 30.62], [1.9, 1.6, 29.98], [1.91, 3.52, 29.76], [3.83, 1.54, 29.61], [1.91, 5.15, 29.08], [3.83, 5.29, 28.66], [1.91, 0.68, 28.15], [3.82, 1.03, 27.62], [1.9, 4.59, 27.13], [3.81, 2.63, 26.92], [0.04, 4.59, 26.83], [3.82, 6.4, 26.28]], "relaxed_positions_A": [[0.0, 0.0, 7.43], [1.92, 1.11, 8.24], [0.0, 2.22, 9.03], [1.92, 1.11, 10.57], [3.83, 2.21, 11.35], [0.0, 6.64, 12.14], [0.0, 2.22, 13.71], [0.0, 0.0, 14.5], [1.92, 1.11, 15.28], [0.0, 0.0, 16.85], [1.92, 1.11, 17.63], [0.0, 2.22, 18.41], [1.92, 1.1, 19.98], [3.83, 2.21, 20.74], [3.83, 6.65, 21.58], [3.83, 2.29, 23.05], [3.83, 0.07, 23.96], [1.91, 1.17, 24.52], [1.92, 3.33, 7.43], [0.0, 4.43, 8.24], [1.92, 5.54, 9.03], [0.0, 4.43, 10.57], [1.92, 5.54, 11.35], [1.92, 3.32, 12.14], [1.92, 5.54, 13.71], [1.92, 3.32, 14.5], [0.0, 4.43, 15.28], [1.92, 3.32, 16.85], [0.0, 4.43, 17.63], [1.92, 5.54, 18.41], [3.84, 4.44, 19.99], [1.92, 5.54, 20.79], [1.92, 3.32, 21.51], [1.91, 5.47, 23.18], [1.91, 3.26, 23.83], [3.83, 4.3, 24.82], [3.83, 1.05, 46.33], [1.9, 6.25, 46.06], [3.82, 2.41, 45.1], [1.91, 2.2, 44.84], [3.83, 4.23, 45.14], [1.91, 6.34, 43.74], [3.83, 1.66, 43.3], [1.91, 1.44, 43.04], [3.83, 5.0, 42.93], [1.91, 3.34, 42.33], [1.91, 1.11, 41.14], [1.91, 3.11, 40.54], [1.91, 5.05, 40.3], [3.83, 3.03, 40.14], [1.91, 0.01, 39.59], [3.83, 0.27, 39.14], [1.91, 2.16, 38.67], [3.83, 2.41, 38.22], [1.91, 6.05, 37.66], [3.83, 4.03, 37.51], [3.83, 5.97, 37.27], [3.83, 1.31, 36.66], [3.83, 5.71, 35.47], [1.91, 3.99, 35.22], [3.83, 0.95, 34.69], [1.91, 0.72, 34.41], [3.83, 2.73, 34.22], [1.91, 4.81, 33.04], [3.83, 0.17, 32.84], [1.91, 6.59, 32.56], [3.83, 3.55, 32.04], [1.91, 1.83, 31.78], [1.91, 6.23, 30.6], [1.91, 1.58, 29.98], [1.91, 3.52, 29.75], [3.83, 1.53, 29.58], [1.91, 5.14, 29.08], [3.83, 5.29, 28.64], [1.91, 0.68, 28.14], [3.83, 1.03, 27.61], [1.91, 4.58, 27.11], [3.83, 2.62, 26.87], [-0.01, 4.59, 26.82], [3.83, 6.4, 26.26]], "largest_force_eV_per_A": 0.03}, "run_times": ["structure search with the learned potential PET-MAD and D3 (80 atoms): 202 s on 16 vCPUs (AMD EPYC).", "r²SCAN+rVV10 potentials and edges of a bulk crystal in our DFT code, 2 runs (3 to 22 atoms): 9 to 18 s each on 16 vCPUs (AMD EPYC, Intel Xeon).", "HSE06 band edges of a bulk crystal in our DFT code (3 atoms): 5 s on 16 vCPUs (Intel Xeon).", "HSE06 band edges of a bulk crystal in our DFT code (22 atoms): 10 s on 60 vCPUs (AMD EPYC).", "r²SCAN+rVV10 relaxation of a slab in our DFT code, 5 runs (36 to 80 atoms): 30 to 336 s each on 16 vCPUs (AMD EPYC, Intel Xeon).", "r²SCAN+rVV10 single point of a slab in our DFT code, 5 runs (36 to 80 atoms): 20 to 62 s each on 16 vCPUs (AMD EPYC)."]}